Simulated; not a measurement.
{"property": "nucleation of a metal on a surface: a small cluster, flat against heaped", "metal": "Ag", "atoms": 2, "substrate": "bare rutile TiO₂(110)", "series": ["Ag clusters on bare rutile TiO₂(110), by the number of atoms", "Clusters of 2 atoms on bare rutile TiO₂(110), by the metal", "Clusters of 2 Ag atoms, by the substrate"], "slab": "The slab was cut from the bulk crystal, with 3 trilayers, of which the lowest is held. Its back has split water, which stands in for the crystal below. Its cell has 126 atoms. Binding on this face swings with the number of layers. The slab's highest filled level lies in its lower half, about 0.3 eV inside the upper half's gap.", "method": "Plane-wave PAW DFT, with a dipole correction, a 2×2 k-mesh and 0.03 eV of Gaussian smearing, from which the energies are extrapolated to none. r²SCAN+rVV10 (cutoff 570 eV) chose the structures. PBEsol (510 eV) and rev-vdW-DF2 (510 eV) relaxed those again wherever they give a value, with no wider search. All are on r²SCAN+rVV10's lattice. HSE06+D3(BJ) (510 eV) gives single points on r²SCAN+rVV10's structures. In the DFT code each final energy had a search for lower electronic states with collinear spins, which doesn't try every magnetic order. There is no spin–orbit, zero-point or thermal term, and no vibrations were calculated. The free atom is in each method's lowest state, which needn't be the real atom's.", "search": "The learned potentials PET-MAD-S v1.6.0 and PET-OMat-S v1.0.0 (with D3) and a third one relaxed 350 random, grown and altered starts, and any that split or came within 4.3 Å of its periodic image was dropped. r²SCAN+rVV10 at 450 eV on a 1×1 k-mesh shifted off Γ began to relax 13 of their low structures, and went on with 7, of which 2 had the full settings. A potential also chose some of the relaxations' steps, but every structure here ends on DFT's own forces (at most 0.06 eV/Å, or 0.08 in the other relaxed methods).", "definitions": "A cluster is heaped if an atom sits on top of others, or stands over 1.2 Å above one and clearly further from the slab, so an upright one counts. Any other is called flat, and can be tilted, puckered or even three-dimensional. Either may be a saddle. One under which a bond of the slab has parted counts apart, as reacted. Reactions, alloying and defects weren't searched for. But for their difference, the energies are of the lower of flat and heaped, and a positive binding is a gain.", "known_errors": "This method missed our own marks against measurements. In r²SCAN+rVV10, dimers' binding on metals had a median error of 47% (0.09 eV; always guessing the measured median gives 34%), too strong in 6 of 14, with the right sign in 10 of 11 changes over 0.1 eV. Lone atoms' binding, nearly all on metals, had a median error of 26% (0.53 eV; always guessing the measured median gives 15%), too strong in 21 of 26, with the right sign in 48 of 62 changes over 0.1 eV. Whether the flat cluster of six is the lower gave the observed wetting in 50 of 59 pairs, and wrongly said 'wets' in 9 and 'does not wet' in 0, while guessing that metals alone are wetted gets 50. No nitride, silica or passivated face was among these. A search of twice the effort from another seed, on 25 random pairs of this sort, ended over 0.1 eV lower for 8 of 129 structures and as much higher for 1 (by at most 1.2 eV, or 11% of that one's binding against free atoms). It found 6 forms that the first hadn't, and missed 3. With a denser mesh (and a metal one layer thicker) or a wider sheet, the binding per atom of 12 clusters of four against free atoms moved by at most 0.09 eV (2%). Heaped less flat moved by at most 0.11 eV (10% of its mean size), but for one case whose new search missed the lowest heap, by 2.0 eV.", "doubts": ["Some of these results are doubtful; see the notes after them."], "energies_eV": {"binding per atom, against lone adatoms": {"r²SCAN+rVV10": 0.75, "PBEsol": 0.75, "rev-vdW-DF2": 0.74, "HSE06+D3(BJ)": 1.0}, "binding of the last atom, against a lone adatom": {"r²SCAN+rVV10": 1.5, "PBEsol": 1.5, "rev-vdW-DF2": 1.47, "HSE06+D3(BJ)": 2.01}, "energy per atom over the bulk metal": {"r²SCAN+rVV10": 1.34, "PBEsol": 1.4, "rev-vdW-DF2": 1.21}, "binding per atom, against free atoms": {"r²SCAN+rVV10": 1.83, "PBEsol": 1.69, "rev-vdW-DF2": 1.56, "HSE06+D3(BJ)": 1.7}}, "agreement_on_the_sign": {"binding per atom, against lone adatoms": "all 4 methods agree"}, "forms_not_found": {"heaped": "Of the heaped structures that r²SCAN+rVV10 followed, 5 became flat."}, "structures_in_r²SCAN+rVV10": {"surface_cell_ang": [[10.97, 0.0], [3.31, 10.46]], "flat": {"shape": "a line", "raised_atoms": 0, "distances_between_neighbours_ang": [2.56], "each_atom's_nearest_in_the_slab_ang": ["O 2.31", "O 2.32"], "heights_over_the_clean_slab's_highest_atom_but_H_ang": [1.33, 1.33], "largest_move_of_a_slab_atom_but_H_ang": 0.2, "bader_charge_e": 0.3, "atoms'_Hirshfeld_moments_muB": [0.0, 0.0], "moment_of_the_cell_muB": 0.0, "highest_filled_and_lowest_empty_level_on_the_mesh_from_the_vacuum_eV": [-5.47, -4.8], "binding_within_the_cluster_lifted_off_and_frozen_eV": 1.78, "binding_of_that_frozen_cluster_to_the_slab_eV": 1.88, "distance_to_its_periodic_image_ang": 9.7, "atoms_from_its_middle_ang": ["Ag -0.76 1.03 0.00", "Ag 0.76 -1.03 0.00"], "nearest_slab_atoms_ang": ["O -1.88 2.57 -1.32", "O 1.88 -2.57 -1.32", "Ti 0.00 0.00 -2.57", "O 0.49 1.88 -2.52", "O -1.94 0.10 -2.52", "O -0.48 -1.89 -2.52", "O 1.95 -0.11 -2.52"]}}, "states_in_HSE06+D3(BJ)": {"flat": {"moment_of_the_cell_muB": 0.0, "highest_filled_and_lowest_empty_level_on_the_mesh_from_the_vacuum_eV": [-5.6, -4.35]}, "clean slab": {"band_edges_from_the_vacuum_on_a_2x2_mesh_through_Gamma_eV": [-8.27, -4.88]}}, "lone_adatom": {"binding_against_the_free_atom_eV": {"r²SCAN+rVV10": 1.08, "PBEsol": 0.94, "rev-vdW-DF2": 0.82, "HSE06+D3(BJ)": 0.7}, "in_r²SCAN+rVV10": {"each_atom's_nearest_in_the_slab_ang": ["O 2.27, O 2.27, O 2.56"], "heights_over_the_clean_slab's_highest_atom_but_H_ang": [1.36], "largest_move_of_a_slab_atom_but_H_ang": 0.22, "bader_charge_e": 0.73, "atoms'_Hirshfeld_moments_muB": [0.0], "moment_of_the_cell_muB": 0.1, "work_function_eV": 3.93}}, "free_atom's_unpaired_electrons": {"r²SCAN+rVV10": 1.0, "PBEsol": 1.0, "rev-vdW-DF2": 1.0, "HSE06+D3(BJ)": 1.0}, "bulk_metal_cohesive_energy_eV": {"r²SCAN+rVV10": 3.17, "PBEsol": 3.09, "rev-vdW-DF2": 2.77}, "clean_slab_in_r²SCAN+rVV10": {"band_edges_from_the_vacuum_on_a_2x2_mesh_through_Gamma_eV": [-7.53, -5.3]}, "notes_on_the_results": {"doubts": ["The program questioned the state or energy of the lone adatom in HSE06+D3(BJ) (excitonic_instability)."]}, "run_times": ["relaxations with a learned potential, and not DFT, 5 runs (127 to 128 atoms): 1 to 13 s each on one shared H100.", "search for a cluster's structures on the learned potential PET-MAD-S v1.6.0, 2 runs (127 to 128 atoms): 430 to 855 s each on 8 vCPUs (AMD EPYC).", "search for a cluster's structures on the learned potential PET-OMat-S v1.0.0, 2 runs (127 to 128 atoms): 209 to 431 s each on 8 vCPUs (AMD EPYC).", "r²SCAN+rVV10 points of a first look at a cluster, in the DFT code, 8 runs (127 to 128 atoms): 171 to 311 s each on 8 vCPUs (AMD EPYC, Intel Xeon).", "r²SCAN+rVV10 points of a first look at a cluster (first steps chosen on PET-MAD-S v1.6.0, corrected to them), in the DFT code, 4 runs (127 to 128 atoms): 180 to 326 s each on 8 vCPUs (AMD EPYC, AMD EPYC 9755, Intel Xeon).", "r²SCAN+rVV10 points of a first look at a cluster (first steps chosen on PET-OMat-S v1.0.0, corrected to them), in the DFT code, 9 runs (127 to 128 atoms): 167 to 557 s each on 8 vCPUs (AMD EPYC, AMD EPYC 9755, Intel Xeon).", "r²SCAN+rVV10 points that relax a cluster (first steps chosen on PET-MAD-S v1.6.0, corrected to them), in the DFT code, 2 runs (127 to 128 atoms): 84 to 309 s each on 8 vCPUs (AMD EPYC, AMD EPYC 9755).", "r²SCAN+rVV10 points that relax a cluster, in the DFT code (128 atoms): 2,634 s on 8 vCPUs (Intel Xeon).", "r²SCAN+rVV10 points that relax a cluster (first steps chosen on PET-OMat-S v1.0.0, corrected to them), in the DFT code, 7 runs (127 to 128 atoms): 135 to 981 s each on 8 vCPUs (AMD EPYC, AMD EPYC 9755, Intel Xeon).", "r²SCAN+rVV10 points that relax a cluster, with the search for lower states (first steps chosen on PET-OMat-S v1.0.0, corrected to them), in the DFT code, 3 runs (127 to 128 atoms): 640 to 2,469 s each on 16 vCPUs (AMD EPYC, Intel Xeon).", "PBEsol points that relax a cluster, with the search for lower states (first steps chosen on PET-OMat-S v1.0.0, corrected to them), in the DFT code, 2 runs (127 to 128 atoms): 436 to 870 s each on 16 vCPUs (Intel Xeon).", "rev-vdW-DF2 points that relax a cluster, with the search for lower states (first steps chosen on PET-OMat-S v1.0.0, corrected to them), in the DFT code, 2 runs (127 to 128 atoms): 384 to 988 s each on 16 vCPUs (AMD EPYC, Intel Xeon).", "HSE06+D3(BJ) single point of a cluster on its slab, with the search for lower states, in the DFT code, 2 runs (127 to 128 atoms): 74 to 279 s each on one H100.", "r²SCAN+rVV10 single points of a cluster lifted off its slab, with the search for lower states, in the DFT code (2 atoms): 104 s on 8 vCPUs (Intel Xeon).", "r²SCAN+rVV10 relaxation of a clean slab (126 atoms): 274 s on 16 vCPUs (AMD EPYC).", "test of whether clusters break a slab's bonds, on the learned potential PET-MAD-S v1.6.0 (130 atoms): 443 s on 4 vCPUs (AMD EPYC).", "test of whether clusters break a slab's bonds, on the learned potential PET-OMat-S v1.0.0 (130 atoms): 368 s on 4 vCPUs (Intel Xeon).", "drawing of a cluster's random starts, 14 runs (127 to 132 atoms): 3 to 4 s each on 4 vCPUs (AMD EPYC, Intel Xeon).", "r²SCAN+rVV10 points that relax a cluster, with the search for lower states (first steps chosen on PET-MAD-S v1.6.0, corrected to them), in the DFT code (127 atoms): 1,266 s on 16 vCPUs (Intel Xeon 6975P-C).", "PBEsol relaxation of a clean slab, 2 runs (126 atoms): 44 to 120 s each on 16 vCPUs (AMD EPYC).", "rev-vdW-DF2 relaxation of a clean slab, 2 runs (126 atoms): 45 to 141 s each on 16 vCPUs (AMD EPYC).", "r²SCAN+rVV10 single point of a clean slab, with the search for lower states, in the DFT code (126 atoms): 204 s on 16 vCPUs (AMD EPYC).", "r²SCAN+rVV10 states of a free atom in the DFT code (1 atoms): 38 s on 8 vCPUs (AMD EPYC).", "r²SCAN+rVV10 relaxation of a bulk metal in the DFT code (1 atoms): 9 s on 8 vCPUs (AMD EPYC).", "r²SCAN+rVV10 single point of a clean slab, for its band edges, in the DFT code (126 atoms): 11 s on one H200.", "PBEsol single point of a clean slab, with the search for lower states, in the DFT code (126 atoms): 107 s on 16 vCPUs (AMD EPYC).", "PBEsol states of a free atom in the DFT code (1 atoms): 12 s on 8 vCPUs (AMD EPYC).", "PBEsol relaxation of a bulk metal in the DFT code (1 atoms): 8 s on 8 vCPUs (AMD EPYC).", "rev-vdW-DF2 single point of a clean slab, with the search for lower states, in the DFT code (126 atoms): 108 s on 16 vCPUs (AMD EPYC).", "rev-vdW-DF2 states of a free atom in the DFT code (1 atoms): 23 s on 8 vCPUs (AMD EPYC).", "rev-vdW-DF2 relaxation of a bulk metal in the DFT code (1 atoms): 9 s on 8 vCPUs (AMD EPYC).", "HSE06+D3(BJ) single point of a clean slab, with the search for lower states, in the DFT code (126 atoms): 60 s on one H200.", "HSE06+D3(BJ) states of a free atom in the DFT code (1 atoms): 24 s on 8 vCPUs (AMD EPYC).", "HSE06+D3(BJ) single point of a clean slab, for its band edges, in the DFT code (126 atoms): 9 s on one H200."]}